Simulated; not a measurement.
{"formula": "FrMg4Sb3", "space_group": "P4/mmm", "property": "band gap", "method": {"name": "HSE06, without phonons or spin–orbit coupling, but for the values that name the coupling", "program": "dft", "known_error": "In our tests on 150 semiconductors to which it gave 1 to 4 eV, HSE06 missed the measured gap by 0.3 eV on average, and was up to about 1 eV too narrow in ionic ones."}, "notes": ["HSE06's band edges were sought on its k-mesh, at points where the ground state's bands lie at or near their edges, and where its own levels pointed to a narrower gap. So a place that symmetry doesn't fix is usually taken from those bands, and is only rough.", "The change that spin–orbit coupling makes to the gap is from HSE06 made self-consistent with it.", "In our tests on 16 gaps under 4 eV, HSE06 with the coupling was 0.2 eV narrower than measured on average, and it can be 1 eV narrower in an ionic crystal.", "Coordinates of k are in the reciprocal axes of the conventional cell.", "The remaining notes are on the crystal's structure and ground state.", "Nearly all the compounds of Fr from which the hull is built are copies of like elements' compounds, so a missing competing phase is likelier than usual."], "structure": {"cell": {"a": 4.725, "c": 11.499}, "sites": [["Fr", "1a", 0, 0, 0], ["Mg", "4i", 0, 0.5, 0.3421], ["Sb", "1b", 0, 0, 0.5], ["Sb", "2h", 0.5, 0.5, 0.2094]], "relaxed_in": "r²SCAN+rVV10", "starting_structure": "a guess, made by putting other elements into another crystal's structure, with its cell estimated from like compounds, by learned potentials and a fit to DFT's volumes"}, "values": {"band_gap_eV": 1.42, "gap_type": "indirect", "valence_top_at": "near k = (0.05, 0.05, 0)", "conduction_bottom_at": "M", "least_direct_gap_eV": 1.55, "least_direct_gap_at": "Γ", "band_gap_with_spin_orbit_eV": 1.2, "least_direct_gap_with_spin_orbit_eV": 1.32}, "ground_state": {"method": "r²SCAN+rVV10", "program": "dft", "energy_above_hull_meV_per_atom": 0, "band_gap_eV": 1.21, "band_gap_with_spin_orbit_eV": 1.01, "magnetic_order": "none"}, "run_times": {"this_property": ["HSE06 single point with band energies, 2 runs (8 atoms, bands at 1 k-point): 7 s (16 k-points) and 19 s (64 k-points) on 16 vCPUs (Intel Xeon).", "HSE06+SOC single point with band energies (8 atoms, 16 k-points, bands at 1 k-point): 2.5 min on 32 vCPUs (Intel Xeon).", "Together these used 87 vCPU-minutes."]}}